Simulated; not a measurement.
{"material": "P2₁/m MoTe₂(001) on P-3m1 Ge₂As₂Te₅(0001)", "family": "metals on semiconductors and insulators", "design": {"substrate": "Ge2As2Te5", "film": "MoTe2 P2_1/m", "fit": 1}, "method": "One abrupt interface between two stoichiometric slabs in vacuum, at 0 K, with the film strained to the substrate. Indices are on the axes of each space group's standard setting. Each crystal was relaxed beforehand in r²SCAN+rVV10 in VASP. The learned potential PET-MAD ranked its faces and endings, and with D3 chose the arrangement, and but for magnetic metals and some other magnets set the film's thinning and inner displacements and each slab's far face, which DFT holds as they are. r²SCAN+rVV10 in our DFT code (PAW, 480 eV, dipole correction) relaxed up to 6 Å on each side of the interface, and the same atoms of each slab alone, for up to three pairs of endings. The values are those of the pair with the highest work of separation less the cost of its two cuts, which is the potential's less what the bare slabs gain in DFT. Band edges are those of the unstrained bulk crystals in HSE06, plus any spin–orbit shift from r²SCAN in VASP, lined up by the atoms' potentials in each slab's middle, and followed to the interface along any field there.", "check_against_measurements": {"summary": "The barriers were compared with published measurements on 249 pairs, whatever face was measured and with a pair's two barriers related by its measured gap, and were 0.45 eV off for electrons and 0.53 for holes (root mean square), with the largest misses on wide gaps. Their differences between two substrates under one metal beat predicting none, though for electrons only narrowly without the gaps of over 5 eV, but those between two metals on one substrate didn't: they were 0.44 eV off against 0.38, though 70% of those measured at 0.2 eV or more had the right sign. The works were compared with those of 62 pairs, mostly from liquid drops on ceramics or glass and then raised by 28% (the median by which the solid metals' calculated surface energies exceed their liquids' measured surface tensions), and were 0.76 J/m² too high on average, most of all on nitrides, SiC and diamond, and their differences were worse than predicting none (1.04 against 0.54 J/m²). The dipole is unchecked. Where two metals' barriers were calculated to differ by 0.65 eV or more, the measured difference was typically a third of that, so a ranking of metals is the calculation's, and may not hold in real contacts. The 25 electron barriers that were calculated at 0.6 eV or less, with 1.5 eV or more for holes, were 0.5 eV too low on average. About a fifth of the library was added after this comparison: most of its magnets, ordered alloys and semimetals, every crystal of over 24 atoms, and those with Pr, Nd or a noble gas. Eleven electron barriers with those metals, seven of them Cr's, were then 0.77 eV off, or 0.43 without Cr on BN, which was 2.2 eV too low. Three more were stopped unfinished.", "properties": {"electron barrier": {"bar": "missed, with an error in a change of substrate of 0.63 eV, against a bar of 0.40 and 1.31 for predicting no change", "least_change_taken_as_resolved": "0.65 eV"}, "hole barrier": {"bar": "missed, with an error in a change of substrate of 0.80 eV, against a bar of 0.40 and 1.71 for predicting no change", "least_change_taken_as_resolved": "0.8 eV"}}, "failed": {"a barrier's change between two metals on one substrate": "an error of 0.44 eV, against a bar of 0.40 and 0.38 for predicting no change", "work of separation": "an error in a change of 1.04 J/m², against a bar of 0.45 and 0.54 for predicting no change"}}, "known_limit": "Against measurements of liquid metals on crystals with a gap, this method's works of separation did worse than predicting no change. They are those of ideal, clean faces, and can be many times the measured ones, above all on diamond, SiC and nitrides.", "warnings": ["Spin–orbit coupling may close or invert Ge₂As₂Te₅'s gap, which these edges don't allow for, so they may be out by a few tenths of an eV.", "Nothing tests how far the two crystals would react in time, or whether this interface could be grown. Other faces, endings or oxygen contents can give very different values."], "caution": "Some of these results are doubtful; see the notes after them.", "substrate": {"formula": "Ge2As2Te5", "space_group": "P-3m1", "lattice_lengths_A": [4.111, 4.111, 16.885], "face": "(0001)", "cells_in_the_ending": 1, "outer_planes_before_relaxing": "Te, As at 1.5 Å", "on_the_relaxed_bare_face": "each element's outermost atom lies at a depth of 0.0 Å for Te, 1.5 Å for As and 5.1 Å for Ge", "hse06_gap_eV": 0.45, "r2scan_rvv10_gap_without_spin_orbit_coupling_eV": 0.33, "spin_orbit_coupling_included": true, "bare_ionisation_energy_eV": 4.73, "bare_electron_affinity_eV": 4.28}, "film": {"formula": "MoTe2", "space_group": "P2_1/m", "lattice_lengths_A": [6.331, 3.497, 14.167], "face": "(001)", "cells_in_the_ending": 1, "outer_planes_before_relaxing": "Te, Te at 0.6 Å, Mo₂ at 2.1 Å", "on_the_relaxed_bare_face": "each element's outermost atom lies at a depth of 0.0 Å for Te and 1.9 Å for Mo", "note": "The lattice lengths are the unstrained crystal's, and the bare levels the strained film's.", "bare_work_function_eV": 4.82}, "fit": "2 cells of MoTe₂(001) on 3 of Ge₂As₂Te₅(0001), with [110] along [1-100], in 43.9 Å² and 78 atoms; the film is strained by +1.8% and −2.6% in the plane and +0.8% along its normal", "values": {"electron_barrier_eV": 0.37, "hole_barrier_eV": 0.08, "work_of_separation_J_per_m2": 0.3, "shortest_distance_across_A": 3.79, "interface_dipole_eV": 0.17}, "standard_errors": {"electron_barrier_eV": 0.2, "hole_barrier_eV": 0.2, "interface_dipole_eV": 0.2, "shortest_distance_across_A": 0.01}, "definitions": {"electron_barrier_eV": "The substrate's conduction edge less the Fermi level.", "hole_barrier_eV": "The Fermi level less the substrate's valence edge.", "work_of_separation_J_per_m2": "The energy to part the interface into two relaxed slabs, with the film still strained.", "shortest_distance_across_A": "The shortest distance between an atom of the substrate and one of the film.", "interface_dipole_eV": "How far joining raises the film's levels against the substrate's, from where a common vacuum level puts them.", "standard_errors": "Rough allowances for tied endings, a field in a slab, charge in r²SCAN's bands or a semimetal's gap on the k-mesh. They aren't statistical, and leave out the method's own error."}, "search": ["the learned potential PET-MAD, with D3's dispersion, relaxed 32 placings of 2 pairs of endings, and has a work of separation of 0.34 J/m² for this one", "Ge₂As₂Te₅ ends, before relaxing and in one cell of its face, in Te, As at 1.5 Å", "MoTe₂ ends, before relaxing and in one cell of its face, in Te, Te at 0.6 Å, Mo₂ at 2.1 Å"], "other_endings": ["in the same DFT with MoTe₂ ending in another arrangement of the same planes, which ranks 0.01 J/m² behind: electron barrier 0.38 eV, hole barrier 0.08 eV, dipole +0.19 eV and work of separation 0.30 J/m², with a bare work function of 4.84 eV for MoTe₂ and Te–Te nearest across (its joined cell's furthest atom, of Te, moved 0.13 Å; less sure, for charge in r²SCAN's own bands)", "another pair of endings ties with the first, in this ranking or in the potential's alone, so its values could have come first"], "bonding": "shortest distance across 3.79 Å (Te–Te, the film's atom first); contacts within 1.17 times their covalent radii and 0.7 Å of both atoms' shortest: none", "structure": {"cell_A": [[0.0, 7.12, 0.0], [-6.167, -3.56, 0.0], [0.0, 0.0, 60.48]], "symbols": "Te As Te Ge Te Ge Te As Te Te As Te Ge Te Ge Te As Te Te As Te Ge Te Ge Te As Te Te As Te Ge Te Ge Te As Te Te As Te Ge Te Ge Te As Te Te As Te Ge Te Ge Te As Te Te Te Mo Mo Te Te Te Te Mo Mo Te Te Te Te Mo Mo Te Te Te Te Mo Mo Te Te", "substrate_atoms": 54, "positions_from_the_learned_potential_A": [[-2.05, 1.19, 7.78], [-4.11, 0.0, 9.35], [-4.11, 2.37, 11.17], [-2.06, 1.19, 12.87], [-4.11, -0.0, 14.64], [-4.11, 2.37, 16.42], [-2.06, 1.19, 18.12], [-4.11, -0.0, 19.98], [-4.11, 2.37, 21.52], [-2.06, 1.19, 24.65], [-4.11, -0.0, 26.19], [-4.11, 2.37, 28.05], [-2.06, 1.19, 29.75], [-4.11, -0.0, 31.53], [-4.11, 2.37, 33.3], [-2.04, 1.2, 35.0], [-4.11, 0.01, 36.84], [-4.12, 2.37, 38.41], [-4.11, 4.75, 7.78], [-6.17, -3.56, 9.35], [-6.16, -1.19, 11.17], [-4.11, -2.37, 12.87], [0.0, 0.0, 14.64], [-0.0, 2.37, 16.42], [-4.11, -2.37, 18.12], [0.0, 0.0, 19.98], [-0.0, 2.37, 21.52], [-4.11, -2.37, 24.65], [0.0, 0.0, 26.19], [-0.0, 2.37, 28.05], [-4.11, -2.37, 29.75], [0.0, 0.0, 31.53], [-0.0, 2.37, 33.3], [-4.11, 4.74, 35.0], [-0.01, 7.12, 36.83], [-6.15, -1.17, 38.35], [-6.17, 1.19, 7.78], [-2.05, 3.56, 9.35], [-2.05, 5.94, 11.17], [-6.17, 1.19, 12.87], [-2.06, 3.56, 14.64], [-2.06, 5.93, 16.42], [-6.17, 1.19, 18.12], [-2.06, 3.56, 19.98], [-2.06, 5.93, 21.52], [-6.17, 1.19, 24.65], [-2.06, 3.56, 26.19], [-2.06, 5.93, 28.05], [-6.17, 1.19, 29.75], [-2.06, 3.56, 31.53], [-2.06, 5.93, 33.3], [-0.01, 4.75, 35.0], [-2.07, 3.56, 36.83], [-2.07, -1.18, 38.41], [-3.23, 4.58, 52.7], [-0.16, 2.83, 52.14], [-4.46, 3.16, 50.75], [-4.03, -1.14, 50.54], [-2.17, 2.75, 49.17], [-5.26, -2.57, 48.58], [-3.53, 1.56, 45.77], [-3.56, -2.01, 45.12], [-2.37, 2.98, 43.77], [-5.88, -1.61, 43.56], [-4.63, 3.42, 42.17], [-4.57, -0.18, 41.65], [-0.15, 6.36, 52.7], [-3.24, 1.05, 52.14], [-1.38, 4.94, 50.75], [-0.94, 0.64, 50.54], [-5.25, 0.97, 49.17], [-2.17, -0.79, 48.58], [-0.48, 3.37, 45.7], [-0.42, -0.23, 45.16], [-5.34, 1.24, 43.79], [-2.7, 0.19, 43.6], [-1.5, 5.18, 42.23], [-1.55, 1.61, 41.6]], "relaxed_positions_A": [[-2.05, 1.19, 7.78], [-4.11, 0.0, 9.35], [-4.11, 2.37, 11.17], [-2.06, 1.19, 12.87], [-4.11, 0.0, 14.64], [-4.11, 2.37, 16.42], [-2.06, 1.19, 18.12], [-4.11, 0.0, 19.98], [-4.11, 2.37, 21.52], [-2.06, 1.19, 24.65], [-4.11, 0.0, 26.19], [-4.11, 2.37, 28.05], [-2.06, 1.19, 29.75], [-4.11, 0.0, 31.53], [-4.11, 2.37, 33.3], [-2.04, 1.2, 35.01], [-4.1, 0.01, 36.88], [-4.12, 2.37, 38.43], [-4.11, 4.75, 7.78], [-6.17, -3.56, 9.35], [-6.16, -1.19, 11.17], [-4.11, -2.37, 12.87], [0.0, 0.0, 14.64], [0.0, 2.37, 16.42], [-4.11, -2.37, 18.12], [0.0, 0.0, 19.98], [0.0, 2.37, 21.52], [-4.11, -2.37, 24.65], [0.0, 0.0, 26.19], [0.0, 2.37, 28.05], [-4.11, -2.37, 29.75], [0.0, 0.0, 31.53], [0.0, 2.37, 33.3], [-4.11, 4.74, 35.01], [-0.01, 7.11, 36.85], [-6.15, -1.18, 38.37], [-6.17, 1.19, 7.78], [-2.05, 3.56, 9.35], [-2.05, 5.94, 11.17], [-6.17, 1.19, 12.87], [-2.06, 3.56, 14.64], [-2.06, 5.93, 16.42], [-6.17, 1.19, 18.12], [-2.06, 3.56, 19.98], [-2.06, 5.93, 21.52], [-6.17, 1.19, 24.65], [-2.06, 3.56, 26.19], [-2.06, 5.93, 28.05], [-6.17, 1.19, 29.75], [-2.06, 3.56, 31.53], [-2.06, 5.93, 33.3], [-0.01, 4.75, 35.01], [-2.08, 3.56, 36.85], [-2.07, -1.18, 38.43], [-3.2, 4.49, 52.95], [-0.13, 2.74, 52.39], [-4.43, 3.07, 51.0], [-4.0, -1.23, 50.79], [-2.14, 2.66, 49.42], [-5.23, -2.66, 48.83], [-3.6, 1.62, 45.84], [-3.58, -1.98, 45.24], [-2.36, 3.03, 43.89], [-5.87, -1.55, 43.67], [-4.65, 3.46, 42.31], [-4.62, -0.14, 41.73], [-0.12, 6.27, 52.95], [-3.21, 0.96, 52.39], [-1.35, 4.85, 51.0], [-0.91, 0.55, 50.79], [-5.22, 0.88, 49.42], [-2.14, -0.88, 48.83], [-0.51, 3.4, 45.84], [-0.49, -0.19, 45.24], [-5.43, 1.25, 43.89], [-2.79, 0.22, 43.68], [-1.56, 5.23, 42.32], [-1.55, 1.62, 41.73]], "largest_force_eV_per_A": 0.059}, "notes_on_the_results": {"warnings": ["The Fermi level has reached r²SCAN's own valence band, whose carriers hold it back, so the barriers are less sure. The edges are read just behind the relaxed atoms.", "MoTe₂ has few states at its Fermi level, which its faces, strain or doping can therefore move, and it's calculated without spin–orbit coupling."]}, "run_times": ["structure search with the learned potential PET-MAD and D3 (78 atoms): 136 s on 16 vCPUs (AMD EPYC).", "r²SCAN+rVV10 potentials and edges of a bulk crystal in our DFT code (9 atoms): 10 s on 16 vCPUs (Intel Xeon).", "HSE06 band edges of a bulk crystal in our DFT code (9 atoms): 16 s on 16 vCPUs (Intel Xeon).", "r²SCAN+rVV10 relaxation of a slab in our DFT code, 5 runs (24 to 78 atoms): 76 to 671 s each on 16 vCPUs (AMD EPYC).", "r²SCAN+rVV10 single point of a slab in our DFT code, 2 runs (78 atoms): 363 to 419 s each on 60 vCPUs (AMD EPYC, Intel Xeon).", "r²SCAN+rVV10 single point of a slab in our DFT code, 3 runs (24 to 54 atoms): 96 to 380 s each on 16 vCPUs (AMD EPYC, Intel Xeon)."]}